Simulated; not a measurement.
{"material": "amorphous Si₈₉Mg₁₁ oxide", "family": "silicate, aluminate and oxynitride glasses", "design": {"Al": 0, "Mg": 11, "Sr": 0, "La": 0, "Y": 0, "Sc": 0, "Ta": 0, "Ti": 0, "nitrogen": 0}, "nominal_atomic_percent": {"Si": 30.8, "Mg": 3.81, "O": 65.4}, "method": "One small cell of this glass, which a learned potential quenched from the melt. r²SCAN in the DFT code relaxed the atoms without spin, in a cell whose volume the potential had set, and HSE06 was run on the result. A gap lies between a cell's highest filled and lowest empty levels at Γ, so tail and defect states count. The formation energy is from the elements' crystals and O₂ and N₂ molecules, with no correction. The quench is many orders of magnitude faster than any real melt's, and the glass has no hydrogen or pores, so a deposited film may be denser or lighter. This composition may crystallise or unmix when it is really melted.", "check_against_measurements": "None of these values has been checked against measurements.", "atoms_in_the_cell": {"Mg": 3, "O": 53, "Si": 25}, "shows_crystalline_order": false, "formation_energy_ev_per_atom": -2.889, "r2scan_gap_ev": 4.31, "hse06_gap_ev": 5.414, "relaxation": {"converged": true, "steps": 7, "energy_change_ev": -0.108, "largest_force_left_ev_per_angstrom": 0.065}, "structure_from_the_learned_potential": {"cubic_cell_side_angstrom": 10.644, "positions_angstrom": {"Mg": [[0.454, 0.974, 10.27], [10.302, 2.705, 1.702], [0.57, 5.917, 2.387]], "O": [[4.979, 0.427, 0.349], [10.247, 0.739, 1.522], [2.881, 6.743, 10.348], [3.896, 4.353, 6.158], [2.527, 2.665, 7.712], [9.959, 2.665, 10.384], [5.872, 3.509, 2.171], [2.93, 4.372, 3.675], [7.177, 9.622, 0.164], [9.775, 8.898, 2.347], [7.131, 9.55, 5.188], [7.744, 6.979, 5.228], [9.505, 8.523, 10.335], [4.803, 5.323, 0.469], [1.403, 4.84, 5.849], [5.666, 7.913, 6.565], [9.386, 5.118, 9.576], [5.614, 7.572, 3.916], [7.963, 4.329, 0.926], [7.878, 3.238, 8.64], [5.124, 6.934, 8.974], [8.304, 0.111, 3.257], [3.454, 3.194, 1.417], [6.688, 1.019, 9.16], [3.691, 9.139, 4.264], [7.385, 8.259, 8.527], [0.624, 0.828, 8.377], [5.272, 2.876, 7.759], [9.639, 6.419, 1.265], [7.442, 4.32, 5.232], [9.87, 3.464, 4.938], [3.49, 0.291, 2.382], [1.452, 2.246, 3.225], [10.515, 3.298, 7.879], [8.398, 2.959, 2.968], [7.669, 1.685, 5.138], [3.219, 9.182, 0.465], [2.282, 0.981, 0.156], [2.946, 0.839, 4.79], [3.422, 7.283, 2.327], [1.102, 7.679, 1.257], [5.61, 3.115, 10.256], [7.313, 1.56, 1.03], [5.575, 0.498, 3.972], [1.024, 4.186, 1.759], [0.308, 0.07, 3.973], [7.531, 6.858, 0.009], [9.477, 5.488, 6.495], [3.263, 6.607, 4.868], [3.659, 4.753, 8.768], [6.994, 5.827, 7.447], [10.518, 5.931, 4.082], [0.869, 1.783, 5.904]], "Si": [[7.865, 8.361, 10.064], [2.855, 5.058, 5.151], [3.986, 7.619, 3.828], [6.538, 8.044, 5.183], [4.872, 3.777, 0.905], [6.544, 0.476, 0.047], [0.979, 2.101, 7.506], [9.835, 10.48, 2.775], [1.377, 1.202, 4.508], [8.327, 3.091, 4.633], [2.276, 3.47, 2.498], [7.91, 5.628, 6.111], [4.14, 5.92, 9.751], [6.395, 2.604, 8.902], [3.443, 0.135, 0.774], [6.278, 7.224, 7.899], [10.502, 4.956, 5.327], [7.161, 0.311, 4.383], [2.725, 7.754, 0.933], [4.006, 0.037, 3.863], [9.455, 3.518, 9.105], [7.34, 3.038, 1.715], [10.142, 7.998, 1.087], [8.587, 5.637, 0.235], [3.815, 3.619, 7.608]]}}, "structure_relaxed_by_dft": {"cubic_cell_side_angstrom": 10.644, "positions_angstrom": {"Mg": [[0.464, 0.968, 10.265], [10.327, 2.674, 1.705], [0.626, 5.887, 2.319]], "O": [[4.986, 0.453, 0.423], [10.256, 0.712, 1.522], [2.916, 6.761, 10.351], [3.893, 4.376, 6.164], [2.504, 2.688, 7.727], [9.942, 2.653, 10.399], [5.885, 3.482, 2.162], [2.898, 4.399, 3.671], [7.184, 9.646, 0.158], [9.82, 8.884, 2.365], [7.116, 9.537, 5.185], [7.724, 6.97, 5.191], [9.505, 8.556, 10.351], [4.808, 5.309, 0.489], [1.391, 4.835, 5.839], [5.68, 7.891, 6.574], [9.37, 5.112, 9.572], [5.58, 7.58, 3.925], [7.959, 4.352, 0.926], [7.85, 3.227, 8.686], [5.175, 6.917, 9.001], [8.297, 0.089, 3.244], [3.464, 3.178, 1.446], [6.641, 1.007, 9.147], [3.665, 9.148, 4.297], [7.401, 8.279, 8.526], [0.632, 0.826, 8.393], [5.258, 2.881, 7.752], [9.66, 6.423, 1.244], [7.449, 4.31, 5.227], [9.866, 3.458, 4.908], [3.447, 0.277, 2.412], [1.448, 2.239, 3.239], [10.48, 3.275, 7.891], [8.406, 2.95, 2.949], [7.658, 1.672, 5.12], [3.22, 9.214, 0.464], [2.282, 1.011, 0.175], [2.953, 0.854, 4.826], [3.381, 7.312, 2.347], [1.111, 7.682, 1.217], [5.594, 3.091, 10.265], [7.343, 1.586, 0.983], [5.571, 0.48, 3.951], [1.045, 4.142, 1.727], [0.295, 0.087, 3.997], [7.542, 6.885, 0.008], [9.492, 5.512, 6.42], [3.243, 6.613, 4.879], [3.677, 4.76, 8.777], [7.044, 5.84, 7.439], [10.547, 5.874, 3.995], [0.864, 1.785, 5.921]], "Si": [[7.875, 8.388, 10.061], [2.841, 5.062, 5.158], [3.956, 7.634, 3.851], [6.52, 8.035, 5.181], [4.871, 3.753, 0.914], [6.53, 0.496, 0.038], [0.966, 2.089, 7.527], [9.848, 10.472, 2.789], [1.381, 1.202, 4.537], [8.325, 3.079, 4.624], [2.277, 3.455, 2.515], [7.924, 5.633, 6.081], [4.165, 5.919, 9.766], [6.366, 2.595, 8.897], [3.428, 0.165, 0.799], [6.311, 7.221, 7.903], [10.512, 4.954, 5.272], [7.152, 0.291, 4.375], [2.738, 7.792, 0.926], [3.989, 0.038, 3.885], [9.441, 3.502, 9.122], [7.359, 3.044, 1.695], [10.154, 8.004, 1.085], [8.587, 5.654, 0.223], [3.799, 3.624, 7.608]]}}, "run_times": ["a learned potential's quench at 7 K/ps in LAMMPS, 4 melts to a run, 4 runs (399 to 401 atoms): 3,807 to 4,211 s each on 4 vCPUs (AMD EPYC).", "a learned potential's quench of 6 small cells in LAMMPS (81 atoms): 192 s on 4 vCPUs (Intel Xeon).", "r²SCAN relaxation, 6 runs (81 atoms): 17 to 93 s each on 16 vCPUs (AMD EPYC, Intel Xeon).", "r²SCAN single point, 6 runs (81 atoms): 7 to 23 s each on 16 vCPUs (Intel Xeon).", "HSE06 single point, 6 runs (81 atoms): 14 to 40 s each on 16 vCPUs (AMD EPYC, Intel Xeon)."]}